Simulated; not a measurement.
{"subject": "a clean grain boundary", "material": "Si (diamond)", "boundary": "Σ3 (77-5)/(-1 -1 11)[1-10] asymmetric tilt boundary", "method": "Plane-wave PAW DFT in our DFT code, at 0 K, without vibrations or spin–orbit coupling. The cell is a periodic bicrystal of 280 atoms, with two equivalent boundaries about 17 Å apart. r²SCAN relaxed its atoms (to 0.01 eV/Å, from a shaken start in place of the program's test for saddles) and its third vector, with the other two held at r²SCAN's bulk lattice. The boundary's energy is the bicrystal's excess over the perfect crystal, on the same k-points in the plane. The work of separation is the energy to part one boundary into two faces in the same repeat, so it has no plastic work and no larger reconstruction. The faces are as the cut leaves them, and may keep part of the boundary. r²SCAN relaxed the faces on a coarser mesh, and their energy is on the bicrystal's. The values in HSE06 and PBEsol are single points on r²SCAN's structures, scaled evenly to each method's own bulk volume. The bicrystal's mesh has 3 k-points, a Gaussian smearing of 0.01 eV is extrapolated to none, and the smooth cutoff's middle is 450 eV in r²SCAN, 300 eV in HSE06 and 450 eV in PBEsol. The search for lower electronic states was on for these energies.", "search": "Potentials only proposed the structures. 11,538 trials, many with annealing, varied the grains' slide and the boundary's number of atoms, in repeats of up to 2 coincidence cells. Most ran on Tersoff's and Kumagai's potentials for silicon, scaled to this lattice, and the learned potential PET-MAD ranked the best. The first two searches, which were independent, did not end on the same energy. r²SCAN relaxed 4 candidates, and this is the lowest that ended soundly, or the simplest within 0.003 J/m² plus 0.7% of it. The cut is the weakest that the potential found among 150 flat and wavy ones, with the two weakest compared in r²SCAN.", "lab_check": "Our energies of semiconductors' boundaries have no lab check, as we found no usable measurement in Si or Ge.", "our_tests": "These are of samples from all our crystals. Of 62 boundaries searched again, about three times as long and from other seeds, 4 fell by 3 to 5% in energy and no other by over 1%. In 30, grains 1.7 times as thick changed the energy by 1.3% on average (at most 6.5%), and the excess volume by 0.03 Å (10% of its mean). Relaxing 13 again, with no symmetry and the program's own tolerances and test for saddles, left 12 within 0.5%, while one grain of the other transformed. On six, VASP's r²SCAN was within 3% of our DFT code's in the work of separation, and in the energy within 4%, or 0.003 J/m² for a twin of 0.02.", "doubts": ["Its work of separation is an upper bound, as a larger repeat or a further search may find a weaker cut.", "Some of these results are doubtful; see the notes after them."], "geometry": {"disorientation_deg": 60, "lower_grain's_directions": {"x": "[1-10]", "y": "[-5 -5 -14]"}, "r²SCAN_lattice_constants_A": [5.444, 5.444, 5.444], "in_series": ["the misorientation of the (111) twin, on other planes through [1-10], at 62.1° (the plane's inclination to (111))"]}, "boundary_energy_J_m2": {"r²SCAN": 0.592, "HSE06": 0.59, "PBEsol": 0.476}, "work_of_separation_J_m2": {"r²SCAN": 2.73, "HSE06": 2.75, "PBEsol": 2.63}, "agreement": "The methods agree on the sign of the boundary's energy, and span 20% of r²SCAN's value. The methods agree on the sign of the work of separation, and span 4% of r²SCAN's value.", "r²SCAN_plain_faces": {"about": "r²SCAN relaxed the perfect crystal's slab, 14 Å thick or more and in its smallest repeat, at the flat cut on this plane that the potential found weakest. Where the grains' planes differ, it's the mean of their two slabs. The work to those faces is the work of that cleaving less the boundary's energy.", "work_of_cleaving_the_perfect_crystal_J_m2": 3.56, "work_of_separation_to_those_faces_J_m2": 2.96}, "r²SCAN_form": {"about": "A bond joins atoms within 2.95 Å. An atom is disturbed if its nearest shells, of twelve or more atoms, lie, as a root mean square, over a tenth of the shortest bond from their places in either grain. A hole's radius is the distance from its middle to the nearest nucleus. Counts are for one boundary.", "excess_volume_A3_per_A2": 0.14, "repeat_in_coincidence_cells": 2, "repeat's_area_A2": 164.4, "the_boundary's_plane_is": "no mirror or glide plane", "disturbed_atoms_per_nm2": 41.4, "net_bonds_missing_per_nm2": -1.8, "bonds_cut_in_separation_per_nm2": 9.7, "shortest_distances_A": {"bicrystal": {"Si–Si": 2.3}, "bulk": {"Si–Si": 2.36}}, "roomiest_hole's_radius_A": {"bicrystal": 2.94, "bulk": 2.36}}, "r²SCAN_sites": {"about": "The 12 most disturbed of the boundary's unlike sites, and then the bulk's.", "columns": ["element", "height_over_the_boundary_A", "in_each_repeat", "bonds", "shortest_bond_A", "mean_bond_A", "voronoi_volume_A3"], "rows": [["Si", -0.36, 1, 4, 2.32, 2.34, 20.0], ["Si", -0.35, 1, 4, 2.32, 2.34, 20.1], ["Si", -1.07, 1, 4, 2.31, 2.35, 20.1], ["Si", 1.78, 1, 4, 2.31, 2.35, 20.1], ["Si", -1.06, 1, 4, 2.31, 2.36, 20.2], ["Si", 1.78, 1, 4, 2.31, 2.36, 20.2], ["Si", 3.34, 1, 4, 2.38, 2.41, 22.5], ["Si", 3.34, 1, 4, 2.38, 2.41, 22.5], ["Si", -1.12, 1, 4, 2.36, 2.39, 22.4], ["Si", -0.89, 1, 4, 2.36, 2.4, 22.5], ["Si", 0.36, 1, 4, 2.35, 2.36, 20.9], ["Si", 2.45, 1, 4, 2.35, 2.36, 21.0], ["Si", "bulk", null, 4, 2.36, 2.36, 20.2]]}, "band_edges_eV": "None are given. The boundary has a row of atoms with five bonds, whose band may cross the Fermi level between the sampled k-points.", "r²SCAN_other_forms": [{"repeat_in_coincidence_cells": 2, "boundary_energy_J_m2": 0.612, "excess_volume_A3_per_A2": 0.17}, {"repeat_in_coincidence_cells": 2, "boundary_energy_J_m2": 0.616, "excess_volume_A3_per_A2": 0.17}], "r²SCAN_structure": {"about": "The relaxed bicrystal, in Cartesian Å. One boundary lies at z = 17.32, and the other at about -1.", "cell": [[7.699, 0.0, 0.0], [-1.925, 21.347, 0.0], [1.927, 4.331, 34.649]], "atoms": ["Si 1.92 12.42 0.20", "Si 0.71 15.78 0.37", "Si 3.14 15.77 0.38", "Si 5.78 12.54 0.43", "Si 3.85 4.26 0.60", "Si 0.01 4.27 0.60", "Si 1.93 1.04 1.21", "Si 3.85 8.17 1.23", "Si 0.00 8.17 1.24", "Si 5.78 1.08 1.31", "Si 1.93 19.16 1.82", "Si 5.78 19.17 1.82", "Si 3.84 2.28 1.87", "Si 0.02 2.28 1.88", "Si 3.85 6.00 2.13", "Si 0.01 6.00 2.13", "Si 0.01 20.37 2.42", "Si 3.85 20.38 2.44", "Si 0.06 15.99 2.58", "Si 3.79 15.98 2.59", "Si 1.93 12.60 2.67", "Si 5.78 12.62 2.81", "Si 5.78 17.16 3.02", "Si 1.93 17.24 3.20", "Si 3.85 9.30 3.32", "Si 0.00 9.29 3.33", "Si 0.03 13.81 3.45", "Si 3.83 13.80 3.46", "Si 5.78 6.03 3.73", "Si 1.93 6.04 3.74", "Si 1.93 10.54 3.84", "Si 5.78 10.53 3.88", "Si 3.84 2.75 4.23", "Si 7.71 2.75 4.22", "Si 3.85 7.35 4.64", "Si 0.00 7.34 4.65", "Si 0.00 20.79 4.77", "Si 3.85 20.79 4.78", "Si 5.78 3.96 4.86", "Si 1.93 3.98 4.88", "Si 5.78 17.54 5.34", "Si 7.70 0.67 5.35", "Si 3.85 0.67 5.37", "Si 1.93 17.60 5.47", "Si 0.01 14.20 5.79", "Si 3.84 14.20 5.80", "Si -0.03 18.78 6.00", "Si 3.88 18.77 6.01", "Si 1.93 10.91 6.19", "Si 5.77 10.90 6.22", "Si 5.78 15.43 6.39", "Si 1.92 15.45 6.42", "Si 0.00 12.10 6.84", "Si 3.85 12.10 6.85", "Si 3.85 7.68 6.93", "Si 0.00 7.68 6.95", "Si 5.78 4.34 7.22", "Si 1.92 4.34 7.23", "Si 1.93 8.91 7.46", "Si 5.77 8.91 7.47", "Si 7.70 1.01 7.69", "Si 3.85 1.02 7.72", "Si 3.85 5.54 7.89", "Si 7.70 5.54 7.91", "Si 1.91 2.24 8.30", "Si 5.79 2.24 8.30", "Si -0.02 19.11 8.33", "Si 3.87 19.11 8.33", "Si 5.78 15.80 8.73", "Si 1.92 15.81 8.75", "Si 1.92 20.32 8.91", "Si 5.77 20.34 8.94", "Si 0.00 12.44 9.16", "Si 3.85 12.43 9.18", "Si 3.85 17.01 9.41", "Si 0.00 17.01 9.42", "Si 5.78 13.66 9.69", "Si 1.92 13.66 9.70", "Si 1.93 9.25 9.78", "Si 5.77 9.25 9.80", "Si 3.85 5.90 10.22", "Si 7.70 5.92 10.25", "Si 0.00 10.45 10.42", "Si 3.85 10.44 10.45", "Si 1.90 2.57 10.63", "Si 5.80 2.57 10.64", "Si 1.94 7.15 10.84", "Si 5.76 7.15 10.85", "Si 3.85 3.74 11.16", "Si 1.92 20.68 11.26", "Si 5.77 20.68 11.28", "Si 7.70 3.81 11.29", "Si 3.85 17.37 11.76", "Si 0.00 17.38 11.78", "Si 0.00 21.90 11.86", "Si 3.85 21.90 11.87", "Si 5.77 14.00 11.98", "Si 1.92 14.00 12.00", "Si 1.93 18.60 12.41", "Si 5.76 18.60 12.41", "Si 0.00 10.82 12.76", "Si 3.85 10.80 12.80", "Si 3.85 15.31 12.90", "Si 0.00 15.31 12.90", "Si 1.95 7.54 13.18", "Si 5.75 7.54 13.18", "Si 5.77 12.05 13.30", "Si 1.93 12.05 13.31", "Si 3.85 4.11 13.43", "Si 7.70 4.19 13.62", "Si 7.70 8.73 13.83", "Si 3.85 8.75 13.97", "Si 1.98 5.37 14.05", "Si 5.72 5.36 14.06", "Si 0.00 22.32 14.19", "Si 3.84 22.32 14.21", "Si 5.77 15.35 14.50", "Si 1.93 15.35 14.51", "Si 5.75 19.07 14.76", "Si 1.94 19.07 14.76", "Si 7.70 2.17 14.82", "Si 3.84 2.18 14.82", "Si -0.01 20.27 15.33", "Si 5.77 13.18 15.40", "Si 1.92 13.18 15.41", "Si 3.85 20.31 15.42", "Si 5.76 17.08 16.03", "Si 1.93 17.09 16.04", "Si 7.70 8.80 16.20", "Si 2.63 5.58 16.26", "Si 5.07 5.56 16.27", "Si 3.85 8.93 16.44", "Si 0.00 12.91 16.72", "Si 3.85 12.96 16.74", "Si 1.92 7.67 16.97", "Si 5.77 7.66 16.97", "Si 7.70 2.64 17.14", "Si 3.83 2.50 17.20", "Si -0.01 16.82 17.33", "Si 3.85 16.85 17.36", "Si -0.03 20.63 17.66", "Si 1.97 3.84 17.68", "Si 5.72 3.81 17.69", "Si 7.70 10.76 17.72", "Si 3.86 20.69 17.81", "Si 3.85 10.87 17.82", "Si 0.00 14.68 18.33", "Si 3.85 14.71 18.35", "Si 5.82 21.95 18.36", "Si 1.86 21.83 18.38", "Si -0.02 18.58 18.88", "Si 3.86 18.60 18.93", "Si 1.21 7.09 19.10", "Si 6.48 7.08 19.11", "Si 1.90 10.73 19.15", "Si 5.80 10.73 19.16", "Si 1.91 14.56 19.69", "Si 5.78 14.56 19.69", "Si 1.88 4.94 19.78", "Si 5.83 4.92 19.79", "Si 1.90 18.41 20.23", "Si 5.79 18.40 20.25", "Si 1.86 8.81 20.50", "Si 5.83 8.80 20.50", "Si 1.23 22.15 20.66", "Si 6.46 22.14 20.67", "Si 5.80 12.46 20.76", "Si 1.90 12.47 20.76", "Si 3.84 4.73 21.07", "Si 7.71 4.60 21.17", "Si 1.91 16.31 21.28", "Si 5.78 16.30 21.29", "Si 3.85 8.51 21.72", "Si 1.85 20.15 21.80", "Si 5.84 20.15 21.81", "Si 7.70 8.62 21.90", "Si 3.85 12.28 22.07", "Si 1.87 23.94 22.12", "Si 7.70 12.29 22.15", "Si 5.83 23.86 22.21", "Si 3.84 16.13 22.62", "Si 7.70 16.13 22.65", "Si 3.85 6.40 22.75", "Si 7.71 6.40 22.76", "Si 3.84 20.03 23.09", "Si 0.01 19.92 23.23", "Si 3.85 10.26 23.28", "Si 7.70 10.32 23.44", "Si 3.83 23.71 23.48", "Si 0.03 23.78 23.61", "Si 3.85 14.02 23.66", "Si 7.70 14.04 23.72", "Si 5.77 6.23 24.10", "Si 1.93 6.22 24.12", "Si 3.85 17.91 24.18", "Si 7.70 17.84 24.28", "Si 5.73 10.09 24.68", "Si 1.97 10.10 24.69", "Si 3.82 21.72 24.73", "Si 0.03 21.72 24.76", "Si 5.75 13.85 25.03", "Si 1.95 13.85 25.03", "Si 5.77 4.11 25.12", "Si 1.93 4.14 25.23", "Si 5.75 17.70 25.57", "Si 1.95 17.71 25.58", "Si 5.75 7.97 25.71", "Si 1.96 7.97 25.71", "Si 5.77 21.54 26.06", "Si 1.93 21.57 26.16", "Si 5.75 11.83 26.25", "Si 1.95 11.83 26.26", "Si 7.67 3.96 26.52", "Si 3.88 3.96 26.55", "Si 5.73 15.58 26.60", "Si 1.97 15.59 26.60", "Si 7.70 7.84 27.01", "Si 3.85 7.76 27.11", "Si 5.77 19.45 27.17", "Si 1.93 19.45 27.19", "Si 7.70 11.64 27.56", "Si 3.85 11.66 27.62", "Si 5.75 23.24 27.68", "Si 1.95 23.31 27.80", "Si 7.70 15.36 27.84", "Si 3.85 15.42 28.00", "Si 7.69 5.76 28.06", "Si 3.86 5.65 28.20", "Si 7.70 19.28 28.53", "Si 3.86 19.28 28.53", "Si 7.70 9.55 28.64", "Si 3.86 9.55 28.66", "Si -0.06 23.17 29.07", "Si 7.70 13.39 29.14", "Si 3.90 23.09 29.17", "Si 3.85 13.40 29.21", "Si 7.70 17.06 29.39", "Si 1.86 5.52 29.47", "Si 5.85 5.53 29.48", "Si 3.86 17.17 29.57", "Si 1.92 9.38 29.99", "Si 5.79 9.37 30.00", "Si 7.69 21.08 30.12", "Si 3.86 20.95 30.21", "Si 5.80 13.21 30.53", "Si 1.91 13.22 30.53", "Si 7.01 24.88 30.62", "Si 4.54 24.88 30.62", "Si 1.87 16.88 30.78", "Si 5.84 16.87 30.79", "Si 1.91 7.28 31.03", "Si 5.80 7.27 31.06", "Si 1.88 20.76 31.50", "Si 5.82 20.74 31.51", "Si 1.92 11.12 31.59", "Si 5.79 11.12 31.59", "Si 1.90 14.95 32.13", "Si 5.80 14.95 32.13", "Si 1.22 18.60 32.18", "Si 6.49 18.59 32.19", "Si 3.84 7.08 32.36", "Si 7.72 7.10 32.41", "Si 3.91 25.19 32.91", "Si -0.04 25.08 32.92", "Si 3.85 10.97 32.94", "Si 7.70 11.00 32.96", "Si 3.85 14.81 33.47", "Si 3.84 4.99 33.48", "Si 7.70 14.92 33.57", "Si 1.98 21.87 33.59", "Si 5.73 21.84 33.60", "Si 7.73 5.05 33.63", "Si 3.85 8.83 33.93", "Si 7.71 8.86 33.96", "Si 3.87 23.18 34.08", "Si 7.70 23.04 34.15", "Si 1.93 18.02 34.31", "Si 5.78 18.01 34.32", "Si 3.85 12.72 34.55", "Si 7.70 12.77 34.56"]}, "notes_on_the_results": {"doubts": ["Few or none of the search's random starts led straight to this form, so a lower one may well exist.", "In r²SCAN, HSE06 and PBEsol the cleaved cell is spin-polarised."]}, "run_times": ["search for the boundary's low forms, on Tersoff's potential for silicon (in LAMMPS) and the learned potential PET-MAD, 2 runs: 2,208 to 2,929 s each on 16 vCPUs (AMD EPYC, Intel Xeon).", "search for the boundary's low forms, on Kumagai's potential for silicon (in LAMMPS) and the learned potential PET-MAD, 2 runs: 2,191 to 2,925 s each on 16 vCPUs (AMD EPYC).", "r²SCAN relaxation of the bulk, in our DFT code (2 atoms): 4 s on 16 vCPUs (AMD EPYC).", "r²SCAN relaxation of one form of the boundary, with single points of it and of the perfect crystal, in our DFT code, 4 runs (280 to 284 atoms): 15 to 16 s each on one H100.", "r²SCAN single points of the bicrystal and the perfect crystal, in our DFT code, 3 runs (280 atoms): 19 to 22 s each on one H100.", "search for the weakest cut, on the learned potential PET-MAD (280 atoms): 408 s on 16 vCPUs (AMD EPYC 9755).", "r²SCAN relaxation and single point of the cleaved cell, in our DFT code, 2 runs (280 atoms): 39 to 185 s each on one H100.", "search for the weakest cut, by annealing on broken bonds and then on the learned potential PET-MAD (280 atoms): 857 s on 16 vCPUs (Intel Xeon 6975P-C).", "HSE06 relaxation of the bulk, in our DFT code (2 atoms): 17 s on 16 vCPUs (AMD EPYC).", "HSE06 single points of the bicrystal and the perfect crystal, in our DFT code (280 atoms): 61 s on one H100.", "HSE06 single point of the cleaved cell, in our DFT code (280 atoms): 85 s on one H100.", "PBEsol relaxation of the bulk, in our DFT code (2 atoms): 4 s on 16 vCPUs (AMD EPYC).", "PBEsol single points of the bicrystal and the perfect crystal, in our DFT code (280 atoms): 16 s on one H100.", "PBEsol single point of the cleaved cell, in our DFT code (280 atoms): 35 s on one H100.", "search for the perfect crystal's weakest flat cut, on the learned potential PET-MAD (58 atoms): 79 s on 8 vCPUs (AMD EPYC).", "r²SCAN relaxation and single point of the cleaved cell, in our DFT code, 2 runs (58 atoms): 458 to 780 s each on 16 vCPUs (AMD EPYC)."]}